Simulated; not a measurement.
{"series": "Adsorption of water and the alcohols, ROH, on hydroxylated rutile SnO₂(110), with 4.7 terminal OH and 4.7 bridging OH per nm²", "what_changes": "the group R", "about": "These values are gathered from the members' own records, and the series may have further members that aren't given here. A pair of members is compared in the methods that have both. The methods disagree on it if two put it in opposite orders, each by more than any stated margin, and it's otherwise too close to tell if one is within that margin. Signs are counted likewise. A percentage is null where the mean size is within the margin. Agreement between methods doesn't show that they're right.", "quantities": [{"quantity": "adsorption energy, in eV", "methods_and_checks": ["Plane-wave PAW DFT, with one adsorbate in a periodic slab's cell. A learned potential proposed the poses, r²SCAN+rVV10 relaxed the best, and the other functionals took its lowest structure, which they relaxed again on metals and left as it was elsewhere, so another form may be lower in them. Each value is for the lowest structure found in which the adsorbate stays whole, counted from the clean slab and the free adsorbate, and is negative for binding. A member that reacted in every start, or in effect in its lowest structure, is missing. Reactions weren't searched for and no barrier was calculated, so a member with no remark on a lower product may be only metastable too. Members can also differ in their cell, as each one's coverage shows, and unlike surfaces in their slab's thickness and in how fully they're ended."], "members": [{"member": "MeOH", "note": "0.8 per nm²; hydrogen-bonded; its class is unchecked against measurements", "r²SCAN+rVV10": -0.67, "rev-vdW-DF2": -0.65, "RPBE-D3": -0.56, "HSE06-D3": -0.68, "ωB97M-V": -0.61}, {"member": "EtOH", "note": "0.8 per nm²; hydrogen-bonded; its class is unchecked against measurements", "r²SCAN+rVV10": -0.75, "rev-vdW-DF2": -0.72, "RPBE-D3": -0.63, "HSE06-D3": -0.76, "ωB97M-V": -0.7}, {"member": "iPrOH", "note": "0.8 per nm²; hydrogen-bonded; its class is unchecked against measurements", "r²SCAN+rVV10": -0.8, "rev-vdW-DF2": -0.76, "RPBE-D3": -0.67, "HSE06-D3": -0.82, "ωB97M-V": -0.76}], "agreement": {"margin": 0.05, "all methods": {"on_each_member's_sign": {"agree": 3, "disagree": 0}, "on_each_pair's_order": {"agree": 2, "disagree": 0, "too_close_to_tell": 1}}, "rev-vdW-DF2 against r²SCAN+rVV10": {"on_each_member's_sign": {"agree": 3, "disagree": 0}, "on_each_pair's_order": {"agree": 2, "disagree": 0, "too_close_to_tell": 1}, "mean_difference": 0.03, "mean_absolute_difference_as_percent_of_the_mean_size": 4.1, "mean_absolute_difference_in_changes_between_members_as_percent_of_their_mean_size": 15.4}, "RPBE-D3 against r²SCAN+rVV10": {"on_each_member's_sign": {"agree": 3, "disagree": 0}, "on_each_pair's_order": {"agree": 2, "disagree": 0, "too_close_to_tell": 1}, "mean_difference": 0.12, "mean_absolute_difference_as_percent_of_the_mean_size": 16.2, "mean_absolute_difference_in_changes_between_members_as_percent_of_their_mean_size": 15.4}, "HSE06-D3 against r²SCAN+rVV10": {"on_each_member's_sign": {"agree": 3, "disagree": 0}, "on_each_pair's_order": {"agree": 2, "disagree": 0, "too_close_to_tell": 1}, "mean_difference": -0.0133, "mean_absolute_difference_as_percent_of_the_mean_size": 1.8, "mean_absolute_difference_in_changes_between_members_as_percent_of_their_mean_size": 7.7}, "ωB97M-V against r²SCAN+rVV10": {"on_each_member's_sign": {"agree": 3, "disagree": 0}, "on_each_pair's_order": {"agree": 2, "disagree": 0, "too_close_to_tell": 1}, "mean_difference": 0.05, "mean_absolute_difference_as_percent_of_the_mean_size": 6.8, "mean_absolute_difference_in_changes_between_members_as_percent_of_their_mean_size": 15.4}}}]}